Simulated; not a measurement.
{"material": "F-43m InP(111)B on Fddd RuAl₂(001)", "family": "junctions of semiconductors and insulators", "design": {"substrate": "RuAl2", "film": "InP", "fit": 1}, "method": "One abrupt interface between two stoichiometric slabs in vacuum, at 0 K, with the film strained to the substrate. Indices are on the axes of each space group's standard setting. Each crystal was relaxed beforehand in r²SCAN+rVV10 in VASP. The learned potential PET-MAD ranked its faces and endings, and with D3 chose the arrangement, and but for magnetic metals and some other magnets set the film's thinning and inner displacements and each slab's far face, which DFT holds as they are. r²SCAN+rVV10 in our DFT code (PAW, 480 eV, dipole correction) relaxed up to 6 Å on each side of the interface, and the same atoms of each slab alone, for up to three pairs of endings. The values are those of the pair with the highest work of separation less the cost of its two cuts, which is the potential's less what the bare slabs gain in DFT. Band edges are those of the unstrained bulk crystals in HSE06, plus any spin–orbit shift from r²SCAN in VASP, lined up by the atoms' potentials in each slab's middle, and followed to the interface along any field there.", "check_against_measurements": {"summary": "The valence offsets were compared with published measurements on 103 pairs, whatever face was measured, and the conduction offsets on 40, many of them derived from measured gaps. They were 0.91 and 0.93 eV off (root mean square). Half of the valence offsets were within 0.38 eV, but 19 missed by over 1 eV, and the worst by 3.9 eV. Sorted afterwards, those with a face that is said to be made neutral by a partly filled plane, or with a warning of a field, did no better than predicting no change, and those with a gap of over 6 eV were about 1.2 eV off. The work and the dipole are unchecked. About a fifth of the library was added after this comparison: most of its magnets, ordered alloys and semimetals, every crystal of over 24 atoms, and those with Pr, Nd or a noble gas.", "properties": {"valence offset": {"bar": "missed, with a mean error in a change of 0.92 eV, against a bar of 0.35 and 1.76 for predicting no change", "least_change_taken_as_resolved": "0.95 eV"}, "conduction offset": {"bar": "missed, with a mean error in a change of 0.70 eV, against a bar of 0.35 and 1.42 for predicting no change", "least_change_taken_as_resolved": "0.95 eV"}}}, "known_limit": "Our DFT code often warns that a k-mesh, which is shifted off Γ, lacks the crystal's symmetry. For 107 bulk crystals with that warning, the HSE06 gaps were within 0.1 eV of VASP's. Its effect on the slabs is untested.", "warnings": ["Nothing tests how far the two crystals would react in time, or whether this interface could be grown. Other faces, endings or oxygen contents can give very different values."], "caution": "Some of these results are doubtful; see the notes after them.", "substrate": {"formula": "RuAl2", "space_group": "Fddd", "lattice_lengths_A": [4.699, 7.963, 8.772], "face": "(001)", "cells_in_the_ending": 1, "outer_planes_before_relaxing": "RuAl₂, RuAl₂ at 2.2 Å", "on_the_relaxed_bare_face": "each element's outermost atom lies at a depth of 0.0 Å for Al and 0.1 Å for Ru", "hse06_gap_eV": 0.59, "r2scan_rvv10_gap_without_spin_orbit_coupling_eV": 0.18, "spin_orbit_coupling_included": true, "bare_ionisation_energy_eV": 4.35, "bare_electron_affinity_eV": 3.76}, "film": {"formula": "InP", "space_group": "F-43m", "lattice_lengths_A": [5.886, 5.886, 5.886], "face": "(111)B", "cells_in_the_ending": 4, "outer_planes_before_relaxing": "P₃, In₄ at 0.8 Å", "on_the_relaxed_bare_face": "each element's outermost atom lies at a depth of 0.0 Å for P and 1.2 Å for In", "note": "The lattice lengths are the unstrained crystal's, and the bare levels the strained film's.", "hse06_gap_eV": 1.38, "r2scan_rvv10_gap_without_spin_orbit_coupling_eV": 1.06, "spin_orbit_coupling_included": true, "bare_ionisation_energy_eV": 6.35, "bare_electron_affinity_eV": 4.97}, "fit": "4 cells of InP(111)B on 3 of RuAl₂(001), with [1-10] along [010], in 56.1 Å² and 155 atoms; the film is strained by −2.2% and −4.3% in the plane and +2.1% along its normal", "values": {"valence_offset_eV": -0.74, "conduction_offset_eV": 0.05, "work_of_separation_J_per_m2": 2.13, "shortest_distance_across_A": 2.47, "interface_dipole_eV": 1.26, "alignment": "between types I and II, as the two conduction edges are nearly level"}, "standard_errors": {}, "definitions": {"valence_offset_eV": "The film's valence edge less the substrate's.", "conduction_offset_eV": "The film's conduction edge less the substrate's.", "work_of_separation_J_per_m2": "The energy to part the interface into two relaxed slabs, with the film still strained.", "shortest_distance_across_A": "The shortest distance between an atom of the substrate and one of the film.", "interface_dipole_eV": "How far joining raises the film's levels against the substrate's, from where a common vacuum level puts them."}, "search": ["the learned potential PET-MAD, with D3's dispersion, relaxed 32 placings of 2 pairs of endings, and has a work of separation of 2.07 J/m² for this one", "RuAl₂ ends, before relaxing and in one cell of its face, in RuAl₂, RuAl₂ at 2.2 Å", "InP(111)B is made neutral by a partly filled outer plane, and ends, before relaxing and in 4 cells of its face, in P₃, In₄ at 0.8 Å"], "other_endings": ["in the same DFT with InP ending in In, P₄ at 2.5 Å, which ranks 0.57 J/m² behind: valence offset −1.03 eV, conduction offset −0.24 eV, dipole −0.46 eV and work of separation 1.44 J/m², with a bare ionisation energy of 4.92 eV for InP and P–Ru nearest across (its joined cell's furthest atom, of In, moved 2.32 Å; less sure, for a field in a slab, charge in r²SCAN's own bands, states deep in a bare slab's gap, a rearranged joined cell and a rearranged bare slab)"], "bonding": "shortest distance across 2.47 Å (P–Ru, the film's atom first); contacts within 1.17 times their covalent radii and 0.7 Å of both atoms' shortest: P–Ru 5.3 per nm² at 2.47–2.50 Å, P–Al 5.3 per nm² at 2.48–2.54 Å, In–Ru 5.3 per nm² at 2.91–3.06 Å, In–Al 5.3 per nm² at 2.94–3.03 Å", "structure": {"cell_A": [[6.857, 4.047, 0.0], [-7.011, 4.047, 0.0], [0.0, 0.0, 60.48]], "symbols": "Ru Al Al Ru Al Al Ru Al Al Ru Al Al Ru Al Al Ru Al Al Ru Al Al Ru Al Al Ru Al Al Ru Al Al Ru Al Al Ru Al Al Ru Al Al Ru Al Al Ru Al Al Ru Al Al Ru Al Al Ru Al Al Ru Al Al Ru Al Al Ru Al Al Ru Al Al Ru Al Al Ru Al Al Ru Al Al Ru Al Al Ru Al Al Ru Al Al Ru Al Al Ru Al Al Ru Al Al Ru Al Al Ru Al Al P In In In In P P P P In In In In P P P P In In In In P P P P In In In In P P P P In In In In P P P P In In In In P P P P In In In In P P P", "substrate_atoms": 99, "positions_from_the_learned_potential_A": [[-1.27, 6.07, 6.73], [1.1, 4.7, 6.53], [0.98, 7.43, 6.53], [-2.39, 4.04, 8.87], [-0.13, 5.37, 8.79], [-4.66, 2.72, 8.79], [-0.08, 4.04, 11.03], [-0.1, 6.76, 11.0], [2.18, 5.38, 11.0], [1.04, 6.07, 13.19], [-3.56, 3.36, 13.19], [-1.22, 4.74, 13.19], [-1.27, 6.07, 15.38], [1.09, 4.74, 15.38], [0.99, 7.4, 15.38], [-2.39, 4.05, 17.58], [-0.13, 5.38, 17.58], [-4.65, 2.72, 17.58], [-0.08, 4.05, 19.77], [-0.1, 6.76, 19.77], [2.18, 5.38, 19.77], [1.04, 6.07, 21.96], [-3.56, 3.36, 21.96], [-1.22, 4.74, 21.96], [-1.27, 6.07, 24.14], [1.09, 4.75, 24.16], [0.98, 7.41, 24.15], [-2.38, 4.03, 26.32], [-0.14, 5.4, 26.37], [-4.65, 2.71, 26.32], [-0.07, 4.02, 28.48], [-0.14, 6.81, 28.63], [2.2, 5.4, 28.54], [1.12, 2.02, 6.73], [-3.53, 4.7, 6.53], [3.36, 3.39, 6.53], [-0.16, 8.09, 8.87], [-4.75, 5.37, 8.79], [4.59, 2.72, 8.79], [-4.7, 4.04, 11.03], [2.29, 2.71, 11.0], [-2.45, 5.38, 11.0], [3.43, 2.02, 13.19], [5.69, 3.36, 13.19], [1.17, 0.69, 13.19], [1.12, 2.02, 15.38], [-3.53, 4.74, 15.38], [3.37, 3.36, 15.38], [0.0, 0.0, 17.58], [2.26, 1.33, 17.58], [4.6, 2.72, 17.58], [-4.7, 4.05, 19.77], [2.29, 2.72, 19.77], [-2.44, 5.38, 19.77], [3.43, 2.02, 21.96], [5.69, 3.36, 21.96], [1.17, 0.69, 21.96], [1.12, 2.02, 24.13], [-3.52, 4.74, 24.15], [3.37, 3.36, 24.14], [-0.16, 8.08, 26.32], [-4.76, 5.37, 26.33], [4.58, 2.71, 26.32], [-4.69, 4.06, 28.47], [2.25, 2.73, 28.51], [-2.39, 5.33, 28.52], [3.35, 6.07, 6.73], [5.72, 4.7, 6.53], [-1.26, 3.39, 6.53], [2.23, 4.04, 8.87], [4.49, 5.37, 8.79], [-0.04, 2.72, 8.79], [4.54, 4.04, 11.03], [-2.33, 2.71, 11.0], [-0.06, 1.33, 11.0], [-1.19, 2.02, 13.19], [1.06, 3.36, 13.19], [3.41, 4.74, 13.19], [3.35, 6.07, 15.38], [-1.14, 0.69, 15.38], [-1.25, 3.36, 15.38], [2.23, 4.05, 17.58], [4.49, 5.38, 17.58], [-0.02, 2.72, 17.58], [4.55, 4.05, 19.77], [-2.33, 2.72, 19.77], [-0.05, 1.33, 19.77], [-1.19, 2.02, 21.96], [1.06, 3.36, 21.96], [3.41, 4.74, 21.96], [-3.51, 2.03, 24.13], [-1.14, 0.69, 24.15], [-1.25, 3.35, 24.14], [2.24, 4.06, 26.31], [4.49, 5.41, 26.34], [-0.0, 2.73, 26.31], [4.5, 4.0, 28.45], [-2.39, 2.73, 28.64], [-0.1, 1.33, 28.49], [2.34, 2.51, 53.95], [-0.04, 6.54, 51.4], [-3.59, 4.73, 52.34], [0.24, 2.5, 52.33], [3.36, 4.34, 52.33], [-2.3, 2.53, 51.68], [1.17, 4.48, 51.04], [-2.43, 6.57, 51.04], [-5.77, 4.6, 51.04], [1.13, 4.55, 48.54], [-2.3, 2.53, 48.84], [-5.81, 4.56, 48.53], [-2.38, 6.58, 48.53], [5.74, 4.57, 47.68], [2.31, 2.55, 47.68], [-1.2, 4.57, 47.68], [2.23, 6.6, 47.68], [2.32, 2.53, 45.14], [5.75, 4.55, 45.14], [2.24, 6.58, 45.14], [-1.19, 4.55, 45.14], [-0.08, 6.6, 44.21], [-3.51, 4.57, 44.21], [-0.0, 2.55, 44.21], [3.43, 4.57, 44.21], [-3.5, 4.55, 41.67], [-0.07, 6.58, 41.67], [3.44, 4.55, 41.67], [0.01, 2.53, 41.67], [1.12, 4.57, 40.74], [-2.31, 2.55, 40.74], [-5.82, 4.57, 40.74], [-2.39, 6.6, 40.74], [-2.3, 2.53, 38.2], [1.13, 4.55, 38.2], [-2.38, 6.58, 38.2], [-5.81, 4.55, 38.2], [2.31, 2.55, 37.27], [5.74, 4.57, 37.27], [2.23, 6.6, 37.27], [-1.2, 4.57, 37.27], [5.68, 4.67, 34.75], [2.29, 2.56, 34.66], [-1.26, 4.52, 34.75], [2.31, 6.6, 34.74], [-3.53, 4.59, 33.68], [-0.1, 6.63, 34.14], [3.41, 4.61, 33.7], [-0.04, 2.58, 33.71], [-0.05, 6.5, 31.69], [-3.49, 4.37, 31.07], [-0.51, 2.6, 31.13], [3.7, 4.94, 31.11], [1.12, 4.54, 30.6], [-2.28, 6.69, 30.54], [-6.01, 4.5, 30.51]], "relaxed_positions_A": [[-1.27, 6.07, 6.73], [1.1, 4.7, 6.53], [0.98, 7.43, 6.53], [-2.39, 4.04, 8.87], [-0.13, 5.37, 8.79], [-4.66, 2.72, 8.79], [-0.08, 4.04, 11.03], [-0.1, 6.76, 11.0], [2.18, 5.38, 11.0], [1.04, 6.07, 13.19], [-3.56, 3.36, 13.19], [-1.22, 4.74, 13.19], [-1.27, 6.07, 15.38], [1.09, 4.74, 15.38], [0.99, 7.4, 15.38], [-2.39, 4.05, 17.58], [-0.13, 5.38, 17.58], [-4.65, 2.72, 17.58], [-0.08, 4.05, 19.77], [-0.1, 6.76, 19.77], [2.18, 5.38, 19.77], [1.04, 6.07, 21.96], [-3.56, 3.36, 21.96], [-1.22, 4.74, 21.96], [-1.27, 6.07, 24.16], [1.09, 4.74, 24.16], [0.99, 7.41, 24.15], [-2.38, 4.04, 26.35], [-0.13, 5.39, 26.37], [-4.65, 2.7, 26.35], [-0.06, 4.03, 28.52], [-0.12, 6.81, 28.61], [2.2, 5.37, 28.58], [1.12, 2.02, 6.73], [-3.53, 4.7, 6.53], [3.36, 3.39, 6.53], [-0.16, 8.09, 8.87], [-4.75, 5.37, 8.79], [4.59, 2.72, 8.79], [-4.7, 4.04, 11.03], [2.29, 2.71, 11.0], [-2.45, 5.38, 11.0], [3.43, 2.02, 13.19], [5.69, 3.36, 13.19], [1.17, 0.69, 13.19], [1.12, 2.02, 15.38], [-3.53, 4.74, 15.38], [3.37, 3.36, 15.38], [0.0, 0.0, 17.58], [2.26, 1.33, 17.58], [4.6, 2.72, 17.58], [-4.7, 4.05, 19.77], [2.29, 2.72, 19.77], [-2.44, 5.38, 19.77], [3.43, 2.02, 21.96], [5.69, 3.36, 21.96], [1.17, 0.69, 21.96], [1.12, 2.02, 24.15], [-3.52, 4.74, 24.15], [3.37, 3.36, 24.15], [-0.16, 8.09, 26.34], [-4.76, 5.36, 26.33], [4.58, 2.71, 26.34], [-4.67, 4.06, 28.51], [2.25, 2.71, 28.5], [-2.37, 5.32, 28.56], [3.35, 6.07, 6.73], [5.72, 4.7, 6.53], [-1.26, 3.39, 6.53], [2.23, 4.04, 8.87], [4.49, 5.37, 8.79], [-0.04, 2.72, 8.79], [4.54, 4.04, 11.03], [-2.33, 2.71, 11.0], [-0.06, 1.33, 11.0], [-1.19, 2.02, 13.19], [1.06, 3.36, 13.19], [3.41, 4.74, 13.19], [3.35, 6.07, 15.38], [-1.14, 0.69, 15.38], [-1.25, 3.36, 15.38], [2.23, 4.05, 17.58], [4.49, 5.38, 17.58], [-0.02, 2.72, 17.58], [4.55, 4.05, 19.77], [-2.33, 2.72, 19.77], [-0.05, 1.33, 19.77], [-1.19, 2.02, 21.96], [1.06, 3.36, 21.96], [3.41, 4.74, 21.96], [-3.5, 2.03, 24.15], [-1.14, 0.69, 24.16], [-1.25, 3.35, 24.16], [2.24, 4.05, 26.33], [4.5, 5.4, 26.36], [-0.0, 2.72, 26.34], [4.5, 3.99, 28.51], [-2.39, 2.73, 28.65], [-0.1, 1.32, 28.54], [2.33, 2.5, 54.02], [-0.05, 6.53, 51.47], [-3.6, 4.72, 52.41], [0.23, 2.49, 52.4], [3.35, 4.33, 52.4], [-2.31, 2.52, 51.75], [1.16, 4.47, 51.12], [-2.44, 6.56, 51.11], [-5.78, 4.59, 51.11], [1.12, 4.54, 48.61], [-2.31, 2.52, 48.91], [-5.82, 4.55, 48.6], [-2.39, 6.57, 48.6], [5.73, 4.56, 47.75], [2.3, 2.54, 47.75], [-1.2, 4.56, 47.75], [2.22, 6.59, 47.75], [2.31, 2.52, 45.21], [5.74, 4.55, 45.21], [2.23, 6.57, 45.21], [-1.19, 4.55, 45.21], [-0.09, 6.59, 44.28], [-3.52, 4.56, 44.28], [-0.01, 2.54, 44.28], [3.42, 4.56, 44.28], [-3.51, 4.55, 41.74], [-0.08, 6.57, 41.74], [3.43, 4.55, 41.74], [-0.0, 2.52, 41.74], [1.11, 4.56, 40.81], [-2.32, 2.54, 40.81], [-5.83, 4.56, 40.81], [-2.4, 6.59, 40.81], [-2.31, 2.52, 38.27], [1.12, 4.55, 38.27], [-2.39, 6.57, 38.27], [-5.82, 4.55, 38.27], [2.3, 2.54, 37.34], [5.73, 4.56, 37.34], [2.22, 6.59, 37.34], [-1.2, 4.56, 37.34], [5.66, 4.66, 34.82], [2.28, 2.54, 34.72], [-1.23, 4.5, 34.81], [2.3, 6.61, 34.82], [-3.51, 4.58, 33.74], [-0.11, 6.63, 34.2], [3.39, 4.6, 33.78], [-0.04, 2.56, 33.75], [-0.03, 6.5, 31.76], [-3.48, 4.43, 31.14], [-0.61, 2.59, 31.16], [3.65, 4.98, 31.21], [1.09, 4.5, 30.69], [-2.27, 6.75, 30.6], [-5.98, 4.51, 30.57]], "largest_force_eV_per_A": 0.026}, "notes_on_the_results": {"warnings": ["The slab of RuAl₂ carries a field, by which its levels are put 0.13 eV lower at the interface than in its middle. The values are less sure for that.", "Alone, the slab of RuAl₂ has states deep in its gap, as a face that isn't fully reconstructed does. Its bare levels, the dipole and the work may therefore be far from a real surface's, and so may the line-up where the crystals hardly bond.", "Alone, the slab of InP has states deep in its gap, as a face that isn't fully reconstructed does. Its bare levels, the dipole and the work may therefore be far from a real surface's, and so may the line-up where the crystals hardly bond."]}, "run_times": ["structure search with the learned potential PET-MAD and D3 (155 atoms): 233 s on 16 vCPUs (AMD EPYC).", "r²SCAN+rVV10 potentials and edges of a bulk crystal in our DFT code, 2 runs (2 to 6 atoms): 6 to 13 s each on 16 vCPUs (AMD EPYC, Intel Xeon).", "HSE06 band edges of a bulk crystal in our DFT code, 2 runs (2 to 6 atoms): 12 to 19 s each on 16 vCPUs (Intel Xeon).", "r²SCAN+rVV10 relaxation of a slab in our DFT code, 5 runs (56 to 155 atoms): 70 to 360 s each on 16 vCPUs (Intel Xeon).", "r²SCAN+rVV10 single point of a slab in our DFT code, 5 runs (56 to 155 atoms): 57 to 536 s each on 16 vCPUs (AMD EPYC, Intel Xeon)."]}